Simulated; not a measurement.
{"series": "Clusters of 6 atoms on bare β-Mo₂N(001)", "what_changes": "the metal", "about": "These values are gathered from the members' own records, and the series may have further members that aren't given here. A pair of members is compared in the methods that have both. The methods disagree on it if two put it in opposite orders, each by more than any stated margin, and it's otherwise too close to tell if one is within that margin. Signs are counted likewise. A percentage is null where the mean size is within the margin. Agreement between methods doesn't show that they're right.", "quantities": [{"quantity": "heaped less flat, for the whole cluster (positive if flat is lower), in eV", "methods_and_checks": ["Slab DFT in our DFT code, on the lowest flat and heaped clusters that a search with learned potentials and DFT found. Each semilocal method relaxed those, and any hybrid's or VASP's values are single points. A positive binding is a gain. One that breaks or much stretches a bond of the slab counts as reacted, and is used only where no other was found, or where most clusters react. A cluster is heaped if an atom sits on top of others, or stands over 1.2 Å above one and clearly further from the slab, so an upright one counts. Any other is called flat, and can be tilted, puckered or even three-dimensional. Either may be a saddle. This method missed our own marks against measurements. In r²SCAN+rVV10, dimers' binding on metals had a median error of 47% (0.09 eV; always guessing the measured median gives 34%), too strong in 6 of 14, with the right sign in 10 of 11 changes over 0.1 eV. Lone atoms' binding, nearly all on metals, had a median error of 26% (0.53 eV; always guessing the measured median gives 15%), too strong in 21 of 26, with the right sign in 48 of 62 changes over 0.1 eV. Whether the flat cluster of six is the lower gave the observed wetting in 50 of 59 pairs, and wrongly said 'wets' in 9 and 'does not wet' in 0, while guessing that metals alone are wetted gets 50. No nitride, silica or passivated face was among these. The search can miss a form's lowest cluster, and the slab, its mesh or a sheet's cell can be too small. A search of twice the effort from another seed, on 25 random pairs whose surface mostly stays intact, ended over 0.1 eV lower for 8 of 129 structures and as much higher for 1 (by at most 1.2 eV, or 11% of that one's binding against free atoms). It found 6 forms that the first hadn't, and missed 3. With a denser mesh (and a metal one layer thicker) or a wider sheet, the binding per atom of 12 clusters of four against free atoms moved by at most 0.09 eV (2%). Heaped less flat moved by at most 0.11 eV (10% of its mean size), but for one case whose new search missed the lowest heap, by 2.0 eV."], "members": [{"member": "Ag", "note": "Its own record lists doubts.", "PBEsol": 0.89, "r²SCAN+rVV10": 0.84}, {"member": "Al", "note": "Its own record lists doubts.", "PBEsol": 0.91, "r²SCAN+rVV10": 0.92, "RPBE": 0.44}, {"member": "Bi", "note": "Its own record lists doubts.", "PBEsol": 2.01, "r²SCAN+rVV10": 2.02, "RPBE": 1.54}, {"member": "Co", "note": "Its flat form's atoms differ in height by 1.7 Å, so that form isn't a level layer. Its own record lists doubts.", "PBEsol": 0.61}, {"member": "Cu", "note": "Its flat form's atoms differ in height by 1.0 Å, so that form isn't a level layer. Its own record lists doubts.", "PBEsol": 1.64, "RPBE": 1.34}, {"member": "In", "note": "Its own record lists doubts.", "PBEsol": 0.45, "r²SCAN+rVV10": 0.52, "RPBE": 0.33}, {"member": "Ir", "note": "Its flat form's atoms differ in height by 0.9 Å, so that form isn't a level layer. A reacted structure lies 0.5 eV lower in PBEsol. Its own record lists doubts.", "PBEsol": 0.36, "r²SCAN+rVV10": 0.32, "RPBE": 0.2}, {"member": "Mg", "note": "Its own record lists doubts.", "PBEsol": 1.18, "r²SCAN+rVV10": 1.15, "RPBE": 0.75}, {"member": "Mn", "note": "A reacted structure lies 0.5 eV lower in PBEsol. Its own record lists doubts.", "PBEsol": 0.49, "r²SCAN+rVV10": 0.73, "RPBE": 0.3}, {"member": "Mo", "note": "Its own record lists doubts.", "PBEsol": 0.36, "r²SCAN+rVV10": 0.23, "RPBE": 0.25}, {"member": "Nb", "note": "A reacted structure lies 0.4 eV lower in PBEsol. Its own record lists doubts.", "PBEsol": 0.41, "r²SCAN+rVV10": 0.35, "RPBE": 0.32}, {"member": "Ni", "note": "Its own record lists doubts.", "PBEsol": 1.08, "r²SCAN+rVV10": 0.83, "RPBE": 0.74}, {"member": "Pd", "note": "Its own record lists doubts.", "PBEsol": 1.0, "r²SCAN+rVV10": 1.07, "RPBE": 0.92}, {"member": "Pt", "note": "Its own record lists doubts.", "PBEsol": 0.56, "r²SCAN+rVV10": 0.92}, {"member": "Re", "note": "A reacted structure lies 1.1 eV lower in PBEsol. Its own record lists doubts.", "PBEsol": -1.11}, {"member": "Rh", "note": "Its flat form's atoms differ in height by 0.8 Å, so that form isn't a level layer. Its own record lists doubts.", "PBEsol": 0.38, "r²SCAN+rVV10": 0.27, "RPBE": -0.08}, {"member": "Ru", "note": "Its flat form's atoms differ in height by 1.1 Å, so that form isn't a level layer. Its own record lists doubts.", "PBEsol": -0.21, "r²SCAN+rVV10": -0.28, "RPBE": -0.34}, {"member": "Sb", "note": "Its own record lists doubts.", "PBEsol": 1.63, "r²SCAN+rVV10": 1.62, "RPBE": 1.23}, {"member": "Sn", "note": "Its own record lists doubts.", "PBEsol": 0.13, "r²SCAN+rVV10": 0.04, "RPBE": 0.09}, {"member": "Ta", "note": "A reacted structure lies 0.6 eV lower in PBEsol. Its own record lists doubts.", "PBEsol": 0.54, "r²SCAN+rVV10": 0.45, "RPBE": 0.35}, {"member": "Ti", "note": "A reacted structure lies 1.5 eV lower in PBEsol. In r²SCAN+rVV10 and RPBE its lone adatom is another, from a wider search. Its own record lists doubts.", "PBEsol": 0.93, "r²SCAN+rVV10": 1.13, "RPBE": 0.77}, {"member": "W", "note": "A reacted structure lies 0.4 eV lower in PBEsol. Its own record lists doubts.", "PBEsol": -0.12, "r²SCAN+rVV10": -0.23, "RPBE": -0.23}, {"member": "Zn", "note": "Its own record lists doubts.", "PBEsol": 1.17, "r²SCAN+rVV10": 1.19, "RPBE": 0.84}], "agreement": {"margin": 0.05, "r²SCAN+rVV10 against PBEsol": {"on_each_member's_sign": {"agree": 19, "disagree": 0, "too_close_to_tell": 1}, "on_each_pair's_order": {"agree": 165, "disagree": 7, "too_close_to_tell": 18}, "mean_difference": -0.003, "mean_absolute_difference_as_percent_of_the_mean_size": 13.6, "mean_absolute_difference_in_changes_between_members_as_percent_of_their_mean_size": 24.1}, "RPBE against PBEsol": {"on_each_member's_sign": {"agree": 18, "disagree": 1}, "on_each_pair's_order": {"agree": 148, "disagree": 4, "too_close_to_tell": 19}, "mean_difference": -0.241, "mean_absolute_difference_as_percent_of_the_mean_size": 30.5, "mean_absolute_difference_in_changes_between_members_as_percent_of_their_mean_size": 24.8}}}, {"quantity": "binding per atom, against lone adatoms, in eV", "methods_and_checks": ["Slab DFT in our DFT code, on the lowest flat and heaped clusters that a search with learned potentials and DFT found. Each semilocal method relaxed those, and any hybrid's or VASP's values are single points. A positive binding is a gain. One that breaks or much stretches a bond of the slab counts as reacted, and is used only where no other was found, or where most clusters react. A cluster is heaped if an atom sits on top of others, or stands over 1.2 Å above one and clearly further from the slab, so an upright one counts. Any other is called flat, and can be tilted, puckered or even three-dimensional. Either may be a saddle. This method missed our own marks against measurements. In r²SCAN+rVV10, dimers' binding on metals had a median error of 47% (0.09 eV; always guessing the measured median gives 34%), too strong in 6 of 14, with the right sign in 10 of 11 changes over 0.1 eV. Lone atoms' binding, nearly all on metals, had a median error of 26% (0.53 eV; always guessing the measured median gives 15%), too strong in 21 of 26, with the right sign in 48 of 62 changes over 0.1 eV. Whether the flat cluster of six is the lower gave the observed wetting in 50 of 59 pairs, and wrongly said 'wets' in 9 and 'does not wet' in 0, while guessing that metals alone are wetted gets 50. No nitride, silica or passivated face was among these. The search can miss a form's lowest cluster, and the slab, its mesh or a sheet's cell can be too small. A search of twice the effort from another seed, on 25 random pairs whose surface mostly stays intact, ended over 0.1 eV lower for 8 of 129 structures and as much higher for 1 (by at most 1.2 eV, or 11% of that one's binding against free atoms). It found 6 forms that the first hadn't, and missed 3. With a denser mesh (and a metal one layer thicker) or a wider sheet, the binding per atom of 12 clusters of four against free atoms moved by at most 0.09 eV (2%). Heaped less flat moved by at most 0.11 eV (10% of its mean size), but for one case whose new search missed the lowest heap, by 2.0 eV."], "members": [{"member": "Ag", "note": "Its own record lists doubts.", "PBEsol": 0.04, "r²SCAN+rVV10": 0.11, "RPBE": 0.0}, {"member": "Al", "note": "Its own record lists doubts.", "PBEsol": 0.18, "r²SCAN+rVV10": 0.23, "RPBE": 0.22}, {"member": "Au", "note": "Its flat form's atoms differ in height by 1.0 Å, so that form isn't a level layer. Its own record lists doubts.", "PBEsol": -0.09, "r²SCAN+rVV10": -0.06, "RPBE": -0.16}, {"member": "Bi", "note": "Its own record lists doubts.", "PBEsol": -0.37, "r²SCAN+rVV10": -0.4, "RPBE": -0.36}, {"member": "Co", "note": "Its flat form's atoms differ in height by 1.7 Å, so that form isn't a level layer. Its own record lists doubts.", "PBEsol": 0.25, "r²SCAN+rVV10": 0.29, "RPBE": 0.33}, {"member": "Cu", "note": "Its flat form's atoms differ in height by 1.0 Å, so that form isn't a level layer. Its own record lists doubts.", "PBEsol": 0.1, "r²SCAN+rVV10": 0.18, "RPBE": 0.11}, {"member": "In", "note": "Its own record lists doubts.", "PBEsol": 0.08, "r²SCAN+rVV10": 0.13, "RPBE": 0.12}, {"member": "Ir", "note": "Its flat form's atoms differ in height by 0.9 Å, so that form isn't a level layer. A reacted structure lies 0.5 eV lower in PBEsol. Its own record lists doubts.", "PBEsol": 0.26, "r²SCAN+rVV10": 0.3, "RPBE": 0.12}, {"member": "Mg", "note": "Its own record lists doubts.", "PBEsol": 0.32, "r²SCAN+rVV10": 0.37, "RPBE": 0.36}, {"member": "Mn", "note": "A reacted structure lies 0.5 eV lower in PBEsol. Its own record lists doubts.", "PBEsol": 0.42, "r²SCAN+rVV10": 0.48, "RPBE": 0.4}, {"member": "Mo", "note": "Its own record lists doubts.", "PBEsol": 0.92, "r²SCAN+rVV10": 1.0, "RPBE": 1.03}, {"member": "Nb", "note": "A reacted structure lies 0.4 eV lower in PBEsol. Its own record lists doubts.", "PBEsol": 0.8, "r²SCAN+rVV10": 0.88, "RPBE": 0.89}, {"member": "Ni", "note": "Its own record lists doubts.", "PBEsol": 0.1, "r²SCAN+rVV10": 0.17, "RPBE": 0.1}, {"member": "Pd", "note": "Its own record lists doubts.", "PBEsol": -0.08, "r²SCAN+rVV10": -0.04, "RPBE": -0.17}, {"member": "Pt", "note": "Its own record lists doubts.", "PBEsol": -0.05, "r²SCAN+rVV10": 0.02, "RPBE": -0.14}, {"member": "Re", "note": "A reacted structure lies 1.1 eV lower in PBEsol. Its own record lists doubts.", "PBEsol": 1.17, "r²SCAN+rVV10": 1.23, "RPBE": 1.22}, {"member": "Rh", "note": "Its flat form's atoms differ in height by 0.8 Å, so that form isn't a level layer. Its own record lists doubts.", "PBEsol": 0.04, "r²SCAN+rVV10": 0.03, "RPBE": -0.12}, {"member": "Ru", "note": "Its flat form's atoms differ in height by 1.1 Å, so that form isn't a level layer. Its own record lists doubts.", "PBEsol": 0.43, "r²SCAN+rVV10": 0.38, "RPBE": 0.33}, {"member": "Sb", "note": "Its own record lists doubts.", "PBEsol": -0.49, "r²SCAN+rVV10": -0.54, "RPBE": -0.48}, {"member": "Sn", "note": "Its own record lists doubts.", "PBEsol": -0.2, "r²SCAN+rVV10": -0.23, "RPBE": -0.14}, {"member": "Ta", "note": "A reacted structure lies 0.6 eV lower in PBEsol. Its own record lists doubts.", "PBEsol": 0.8, "r²SCAN+rVV10": 0.93, "RPBE": 0.91}, {"member": "Ti", "note": "A reacted structure lies 1.5 eV lower in PBEsol. In r²SCAN+rVV10 and RPBE its lone adatom is another, from a wider search. Its own record lists doubts.", "PBEsol": 0.59, "r²SCAN+rVV10": 0.62, "RPBE": 0.64}, {"member": "W", "note": "A reacted structure lies 0.4 eV lower in PBEsol. Its own record lists doubts.", "PBEsol": 0.98, "r²SCAN+rVV10": 1.13, "RPBE": 1.13}, {"member": "Zn", "note": "Its own record lists doubts.", "PBEsol": 0.09, "r²SCAN+rVV10": 0.16, "RPBE": 0.12}], "agreement": {"margin": 0.04, "r²SCAN+rVV10 against PBEsol": {"on_each_member's_sign": {"agree": 20, "disagree": 0, "too_close_to_tell": 4}, "on_each_pair's_order": {"agree": 259, "disagree": 0, "too_close_to_tell": 17}, "mean_difference": 0.045, "mean_absolute_difference_as_percent_of_the_mean_size": 16.0, "mean_absolute_difference_in_changes_between_members_as_percent_of_their_mean_size": 11.3}, "RPBE against PBEsol": {"on_each_member's_sign": {"agree": 22, "disagree": 0, "too_close_to_tell": 2}, "on_each_pair's_order": {"agree": 246, "disagree": 1, "too_close_to_tell": 29}, "mean_difference": 0.00708, "mean_absolute_difference_as_percent_of_the_mean_size": 18.0, "mean_absolute_difference_in_changes_between_members_as_percent_of_their_mean_size": 19.1}}}, {"quantity": "energy per atom over the bulk metal, in eV", "methods_and_checks": ["Slab DFT in our DFT code, on the lowest flat and heaped clusters that a search with learned potentials and DFT found. Each semilocal method relaxed those, and any hybrid's or VASP's values are single points. A positive binding is a gain. One that breaks or much stretches a bond of the slab counts as reacted, and is used only where no other was found, or where most clusters react. A cluster is heaped if an atom sits on top of others, or stands over 1.2 Å above one and clearly further from the slab, so an upright one counts. Any other is called flat, and can be tilted, puckered or even three-dimensional. Either may be a saddle. This method missed our own marks against measurements. In r²SCAN+rVV10, dimers' binding on metals had a median error of 47% (0.09 eV; always guessing the measured median gives 34%), too strong in 6 of 14, with the right sign in 10 of 11 changes over 0.1 eV. Lone atoms' binding, nearly all on metals, had a median error of 26% (0.53 eV; always guessing the measured median gives 15%), too strong in 21 of 26, with the right sign in 48 of 62 changes over 0.1 eV. Whether the flat cluster of six is the lower gave the observed wetting in 50 of 59 pairs, and wrongly said 'wets' in 9 and 'does not wet' in 0, while guessing that metals alone are wetted gets 50. No nitride, silica or passivated face was among these. The search can miss a form's lowest cluster, and the slab, its mesh or a sheet's cell can be too small. A search of twice the effort from another seed, on 25 random pairs whose surface mostly stays intact, ended over 0.1 eV lower for 8 of 129 structures and as much higher for 1 (by at most 1.2 eV, or 11% of that one's binding against free atoms). It found 6 forms that the first hadn't, and missed 3. With a denser mesh (and a metal one layer thicker) or a wider sheet, the binding per atom of 12 clusters of four against free atoms moved by at most 0.09 eV (2%). Heaped less flat moved by at most 0.11 eV (10% of its mean size), but for one case whose new search missed the lowest heap, by 2.0 eV."], "members": [{"member": "Ag", "note": "Its own record lists doubts.", "PBEsol": 0.15, "r²SCAN+rVV10": 0.23, "RPBE": 0.06}, {"member": "Al", "note": "Its own record lists doubts.", "PBEsol": -0.53, "r²SCAN+rVV10": -0.56, "RPBE": -0.28}, {"member": "Au", "note": "Its flat form's atoms differ in height by 1.0 Å, so that form isn't a level layer. Its own record lists doubts.", "PBEsol": -0.15, "r²SCAN+rVV10": -0.11, "RPBE": -0.29}, {"member": "Co", "note": "Its flat form's atoms differ in height by 1.7 Å, so that form isn't a level layer. Its own record lists doubts.", "PBEsol": 0.86, "r²SCAN+rVV10": 0.84, "RPBE": 0.84}, {"member": "Cu", "note": "Its flat form's atoms differ in height by 1.0 Å, so that form isn't a level layer. Its own record lists doubts.", "PBEsol": 0.35, "r²SCAN+rVV10": 0.42, "RPBE": 0.3}, {"member": "Ir", "note": "Its flat form's atoms differ in height by 0.9 Å, so that form isn't a level layer. A reacted structure lies 0.5 eV lower in PBEsol. Its own record lists doubts.", "PBEsol": 0.9, "r²SCAN+rVV10": 0.87, "RPBE": 0.74}, {"member": "Mg", "note": "Its own record lists doubts.", "PBEsol": -0.45, "r²SCAN+rVV10": -0.42, "RPBE": -0.18}, {"member": "Mo", "note": "Its own record lists doubts.", "PBEsol": 1.33, "r²SCAN+rVV10": 1.38, "RPBE": 1.34}, {"member": "Nb", "note": "A reacted structure lies 0.4 eV lower in PBEsol. Its own record lists doubts.", "PBEsol": 0.82, "r²SCAN+rVV10": 0.79, "RPBE": 0.89}, {"member": "Ni", "note": "Its own record lists doubts.", "PBEsol": 0.5, "r²SCAN+rVV10": 0.62, "RPBE": 0.51}, {"member": "Pd", "note": "Its own record lists doubts.", "PBEsol": 0.06, "r²SCAN+rVV10": 0.09, "RPBE": -0.07}, {"member": "Pt", "note": "Its own record lists doubts.", "PBEsol": 0.04, "r²SCAN+rVV10": -0.04, "RPBE": -0.16}, {"member": "Re", "note": "A reacted structure lies 1.1 eV lower in PBEsol. Its own record lists doubts.", "PBEsol": 1.58, "r²SCAN+rVV10": 1.61, "RPBE": 1.54}, {"member": "Rh", "note": "Its flat form's atoms differ in height by 0.8 Å, so that form isn't a level layer. Its own record lists doubts.", "PBEsol": 0.63, "r²SCAN+rVV10": 0.62, "RPBE": 0.52}, {"member": "Ru", "note": "Its flat form's atoms differ in height by 1.1 Å, so that form isn't a level layer. Its own record lists doubts.", "PBEsol": 1.27, "r²SCAN+rVV10": 1.24, "RPBE": 1.15}, {"member": "Ta", "note": "A reacted structure lies 0.6 eV lower in PBEsol. Its own record lists doubts.", "PBEsol": 1.06, "r²SCAN+rVV10": 1.09, "RPBE": 1.17}, {"member": "Ti", "note": "A reacted structure lies 1.5 eV lower in PBEsol. In r²SCAN+rVV10 and RPBE its lone adatom is another, from a wider search. Its own record lists doubts.", "PBEsol": 0.1, "r²SCAN+rVV10": 0.03, "RPBE": 0.28}, {"member": "W", "note": "A reacted structure lies 0.4 eV lower in PBEsol. Its own record lists doubts.", "PBEsol": 1.8, "r²SCAN+rVV10": 1.9, "RPBE": 1.82}, {"member": "Zn", "note": "Its own record lists doubts.", "PBEsol": -0.28, "r²SCAN+rVV10": -0.27, "RPBE": -0.21}], "agreement": {"margin": 0.04, "r²SCAN+rVV10 against PBEsol": {"on_each_member's_sign": {"agree": 17, "disagree": 0, "too_close_to_tell": 2}, "on_each_pair's_order": {"agree": 166, "disagree": 0, "too_close_to_tell": 5}, "mean_difference": 0.0153, "mean_absolute_difference_as_percent_of_the_mean_size": 6.9, "mean_absolute_difference_in_changes_between_members_as_percent_of_their_mean_size": 7.9}, "RPBE against PBEsol": {"on_each_member's_sign": {"agree": 17, "disagree": 1, "too_close_to_tell": 1}, "on_each_pair's_order": {"agree": 157, "disagree": 4, "too_close_to_tell": 10}, "mean_difference": -0.00368, "mean_absolute_difference_as_percent_of_the_mean_size": 15.9, "mean_absolute_difference_in_changes_between_members_as_percent_of_their_mean_size": 19.3}}}]}